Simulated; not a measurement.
{"series": "Metals in amorphous Ta₃N₅", "what_changes": "the metal", "about": "These values are gathered from the members' own records, and the series may have further members that aren't given here. A pair of members is compared in the methods that have both. The methods disagree on it if two put it in opposite orders, each by more than any stated margin, and it's otherwise too close to tell if one is within that margin. Signs are counted likewise. A percentage is null where the mean size is within the margin. Agreement between methods doesn't show that they're right.", "quantities": [{"quantity": "the energy of solution from its own crystal, at the stablest charge with the Fermi level at mid-gap, in eV", "methods_and_checks": ["Plane-wave PAW DFT, at Γ, as means over one to four periodic amorphous cells. The cells were quenched by a learned potential, or built by bond switching with an assumed chemistry and annealed by one, and then relaxed by DFT. r²SCAN found the structures. The other methods are single points at its lowest sites and its one or two highest tops, and may themselves prefer others. DD-PBE0 is PBE0 with 1/ε∞ of exact exchange. The guest is one added atom, and a charge is the whole cell's. No energy of solution was checked against a measurement. Mid-gap is at another absolute energy in each film. A missed site leaves an energy too high, most often for a metal that reacts with the film."], "members": [{"member": "Li", "note": "Its charge is +1. r²SCAN's cells give -2.84 and -2.76.", "r²SCAN": -2.8, "r²SCAN+rVV10": -2.89, "PBEsol": -2.8}, {"member": "Be", "note": "Its charge is +2. r²SCAN's cells give -2.94 and -3.38. Some have doubts on their site or state.", "r²SCAN": -3.16, "r²SCAN+rVV10": -3.24, "PBEsol": -3.16}, {"member": "Na", "note": "Its charge is +1. r²SCAN's cells give -2.70 and -2.45.", "r²SCAN": -2.57, "r²SCAN+rVV10": -2.73, "PBEsol": -2.52}, {"member": "Mg", "note": "Its charge is +2. r²SCAN's cells give -3.69 and -3.69. Some have doubts on their site or state.", "r²SCAN": -3.69, "r²SCAN+rVV10": -3.87, "PBEsol": -3.62}, {"member": "Al", "note": "Its charge is +3. r²SCAN's cells give -3.43 and -4.36.", "r²SCAN": -3.9, "r²SCAN+rVV10": -4.08, "PBEsol": -3.71}, {"member": "K", "note": "Its charge is +1. r²SCAN's cells give -2.19 and -2.09. Some have doubts on their site or state.", "r²SCAN": -2.14, "r²SCAN+rVV10": -2.46, "PBEsol": -2.28}, {"member": "Ca", "note": "Its charge is +2. r²SCAN's cells give -5.12 and -4.95.", "r²SCAN": -5.03, "r²SCAN+rVV10": -5.31, "PBEsol": -5.04}, {"member": "Sc", "note": "Its charge is +3. r²SCAN's cells give -5.75 and -5.97. Some have doubts on their site or state.", "r²SCAN": -5.86, "r²SCAN+rVV10": -6.1, "PBEsol": -5.68}, {"member": "Ti", "note": "Its charge is +4. r²SCAN's cells give -4.46 and -6.00. Some have doubts on their site or state.", "r²SCAN": -5.23, "r²SCAN+rVV10": -5.44, "PBEsol": -5.12}, {"member": "V", "note": "Its charge is +4 in r²SCAN and r²SCAN+rVV10; +5 in PBEsol. r²SCAN's cells give -3.13 and -4.31. Some have doubts on their site or state.", "r²SCAN": -3.72, "r²SCAN+rVV10": -3.88, "PBEsol": -3.79}, {"member": "Cr", "note": "Its charge is +3. r²SCAN's cells give -2.32 and -2.92. Some have doubts on their site or state.", "r²SCAN": -2.62, "r²SCAN+rVV10": -2.77, "PBEsol": -2.12}, {"member": "Mn", "note": "Its charge is +2 in r²SCAN and r²SCAN+rVV10; +3 in PBEsol. r²SCAN's cells give -2.40 and -2.72. Some have doubts on their site or state.", "r²SCAN": -2.56, "r²SCAN+rVV10": -2.75, "PBEsol": -1.87}, {"member": "Co", "note": "Its charge is +2 in r²SCAN and r²SCAN+rVV10; +3 in PBEsol. r²SCAN's cells give -0.65 and -1.29. Some have doubts on their site or state.", "r²SCAN": -0.97, "r²SCAN+rVV10": -1.1, "PBEsol": -1.04}, {"member": "Ni", "note": "Its charge is +2. r²SCAN's cells give -0.39 and -1.03. Some have doubts on their site or state.", "r²SCAN+rVV10": -0.84, "PBEsol": -0.36}, {"member": "Cu", "note": "Its charge is +1. r²SCAN's cells give -0.59 and -0.40.", "r²SCAN": -0.49, "r²SCAN+rVV10": -0.64}, {"member": "Zn", "note": "Its charge is +2. r²SCAN's cells give -1.62 and -1.55. Some have doubts on their site or state.", "r²SCAN": -1.58, "PBEsol": -1.55}, {"member": "Ga", "note": "Its charge is +3. r²SCAN's cells give -1.63 and -2.09.", "r²SCAN": -1.86, "r²SCAN+rVV10": -2.09, "PBEsol": -1.84}, {"member": "Ge", "r²SCAN": -1.41, "r²SCAN+rVV10": -1.64, "PBEsol": -1.52}, {"member": "Rb", "note": "Its charge is +1. r²SCAN's cells give -1.51 and -1.59. Some have doubts on their site or state.", "r²SCAN": -1.55, "r²SCAN+rVV10": -1.94, "PBEsol": -1.77}, {"member": "Sr", "note": "Its charge is +2. r²SCAN's cells give -4.80 and -4.83.", "r²SCAN": -4.81, "r²SCAN+rVV10": -5.17, "PBEsol": -4.89}, {"member": "Y", "note": "Its charge is +3. r²SCAN's cells give -6.25 and -6.19.", "r²SCAN": -6.22, "r²SCAN+rVV10": -6.55, "PBEsol": -6.14}, {"member": "Zr", "r²SCAN+rVV10": -6.46, "PBEsol": -6.02}, {"member": "Nb", "note": "Its charge is +5. r²SCAN's cells give -3.73 and -5.34.", "r²SCAN": -4.54, "r²SCAN+rVV10": -4.76, "PBEsol": -4.39}, {"member": "Mo", "note": "Its charge is +6. r²SCAN's cells give -2.44 and -2.98.", "r²SCAN": -2.71, "r²SCAN+rVV10": -2.89, "PBEsol": -2.9}, {"member": "Ru", "note": "Its charge is +2. r²SCAN's cells give -0.13 and -0.80. Some have doubts on their site or state.", "r²SCAN+rVV10": -0.61, "PBEsol": -0.59}, {"member": "Rh", "note": "Its charge is +3. r²SCAN's cells give -0.06 and -0.76.", "r²SCAN": -0.41, "r²SCAN+rVV10": -0.55, "PBEsol": -0.54}, {"member": "Pd", "note": "Its charge is +2. r²SCAN's cells give -0.07 and -0.17.", "r²SCAN": -0.12, "r²SCAN+rVV10": -0.31, "PBEsol": -0.29}, {"member": "Cd", "note": "Its charge is +2. r²SCAN's cells give -1.52 and -1.07. Some have doubts on their site or state.", "r²SCAN": -1.29, "r²SCAN+rVV10": -1.54, "PBEsol": -1.41}, {"member": "In", "note": "Its charge is +3. r²SCAN's cells give -1.60 and -1.18.", "r²SCAN": -1.39, "r²SCAN+rVV10": -1.68, "PBEsol": -1.31}, {"member": "Sn", "r²SCAN+rVV10": -1.54, "PBEsol": -1.39}, {"member": "Sb", "note": "Its charge is +3. r²SCAN's cells give -0.32 and -0.71."}, {"member": "Cs", "note": "Its charge is +1. r²SCAN's cells give -0.59 and -0.54.", "r²SCAN": -0.57, "r²SCAN+rVV10": -1.09, "PBEsol": -1.06}, {"member": "Ba", "note": "Its charge is +2. r²SCAN's cells give -4.23 and -4.33.", "r²SCAN": -4.28, "r²SCAN+rVV10": -4.73, "PBEsol": -4.5}, {"member": "La", "note": "Its charge is +3. r²SCAN's cells give -6.12 and -6.28.", "r²SCAN": -6.2, "r²SCAN+rVV10": -6.58, "PBEsol": -6.15}, {"member": "Hf", "note": "Its charge is +4. r²SCAN's cells give -7.86 and -6.37.", "r²SCAN": -7.12, "r²SCAN+rVV10": -7.36, "PBEsol": -6.71}, {"member": "Ta", "note": "Its charge is +5. r²SCAN's cells give -5.11 and -5.51.", "r²SCAN": -5.31, "r²SCAN+rVV10": -5.54, "PBEsol": -5.29}, {"member": "W", "note": "Its charge is +6. r²SCAN's cells give -5.31 and -3.53. Some have doubts on their site or state.", "r²SCAN": -4.42, "r²SCAN+rVV10": -4.6, "PBEsol": -4.23}, {"member": "Re", "note": "Some have doubts on their site or state.", "r²SCAN": -1.65, "r²SCAN+rVV10": -1.81, "PBEsol": -1.91}, {"member": "Os", "note": "Its charge is +2. r²SCAN's cells give 0.41 and -0.57. Some have doubts on their site or state.", "r²SCAN": -0.08, "r²SCAN+rVV10": -0.21, "PBEsol": -0.33}, {"member": "Ir", "note": "Its charge is +3. r²SCAN's cells give 0.52 and -0.40.", "r²SCAN": 0.06, "r²SCAN+rVV10": -0.07, "PBEsol": -0.16}, {"member": "Pt", "note": "Its charge is +2. r²SCAN's cells give 0.21 and -0.07.", "r²SCAN": 0.07, "r²SCAN+rVV10": -0.09, "PBEsol": -0.06}, {"member": "Au", "note": "Its charge is +1. r²SCAN's cells give -0.17 and 0.52.", "r²SCAN+rVV10": -0.02, "PBEsol": 0.02}, {"member": "Tl", "note": "Its charge is +1. r²SCAN's cells give 0.03 and -0.15.", "r²SCAN": -0.06, "r²SCAN+rVV10": -0.4, "PBEsol": -0.34}, {"member": "Pb", "note": "Its charge is +2. r²SCAN's cells give -0.77 and -0.87.", "r²SCAN": -0.82, "r²SCAN+rVV10": -1.17, "PBEsol": -1.04}, {"member": "Bi", "note": "Its charge is +3. r²SCAN's cells give -0.38 and -1.04. Some have doubts on their site or state.", "r²SCAN+rVV10": -1.11, "PBEsol": -1.4}]}, {"quantity": "the energy of solution from the free atom, at the stablest charge with the Fermi level at mid-gap, in eV", "methods_and_checks": ["Plane-wave PAW DFT, at Γ, as means over one to four periodic amorphous cells. The cells were quenched by a learned potential, or built by bond switching with an assumed chemistry and annealed by one, and then relaxed by DFT. r²SCAN found the structures. The other methods are single points at its lowest sites and its one or two highest tops, and may themselves prefer others. DD-PBE0 is PBE0 with 1/ε∞ of exact exchange. The guest is one added atom, and a charge is the whole cell's. No energy of solution was checked against a measurement. Mid-gap is at another absolute energy in each film. A missed site leaves an energy too high, most often for a metal that reacts with the film."], "members": [{"member": "Li", "note": "Its charge is +1. r²SCAN's cells give -4.42 and -4.33.", "r²SCAN": -4.37, "r²SCAN+rVV10": -4.51, "PBEsol": -4.48, "HSE06": -4.45, "DD-PBE0": -4.33}, {"member": "Be", "note": "Its charge is +2. r²SCAN's cells give -6.73 and -7.18. Some have doubts on their site or state.", "r²SCAN": -6.95, "r²SCAN+rVV10": -7.12, "PBEsol": -7.14, "HSE06": -7.2, "DD-PBE0": -6.89}, {"member": "Na", "note": "Its charge is +1. r²SCAN's cells give -3.78 and -3.53.", "r²SCAN": -3.65, "r²SCAN+rVV10": -3.87, "PBEsol": -3.67, "HSE06": -3.62, "DD-PBE0": -3.46}, {"member": "Mg", "note": "Its charge is +2. r²SCAN's cells give -5.40 and -5.40. Some have doubts on their site or state.", "r²SCAN": -5.4, "r²SCAN+rVV10": -5.69, "PBEsol": -5.34, "HSE06": -5.35, "DD-PBE0": -5.08}, {"member": "Al", "note": "Its charge is +3. r²SCAN's cells give -7.02 and -7.95.", "r²SCAN": -7.48, "r²SCAN+rVV10": -7.82, "PBEsol": -7.52, "HSE06": -7.57, "DD-PBE0": -7.28}, {"member": "K", "note": "Its charge is +1. r²SCAN's cells give -3.04 and -2.94. Some have doubts on their site or state.", "r²SCAN": -2.99, "r²SCAN+rVV10": -3.37, "PBEsol": -3.2, "HSE06": -2.91, "DD-PBE0": -2.76}, {"member": "Ca", "note": "Its charge is +2. r²SCAN's cells give -7.22 and -7.05.", "r²SCAN": -7.14, "r²SCAN+rVV10": -7.55, "PBEsol": -7.14, "HSE06": -6.93, "DD-PBE0": -6.67}, {"member": "Sc", "note": "Its charge is +3. r²SCAN's cells give -9.76 and -9.98. Some have doubts on their site or state.", "r²SCAN": -9.87, "r²SCAN+rVV10": -10.29, "PBEsol": -10.22, "HSE06": -9.78, "DD-PBE0": -9.58}, {"member": "Ti", "note": "Its charge is +4. r²SCAN's cells give -9.11 and -10.64. Some have doubts on their site or state.", "r²SCAN": -9.88, "r²SCAN+rVV10": -10.32, "PBEsol": -10.94, "HSE06": -9.92, "DD-PBE0": -9.99}, {"member": "V", "note": "Its charge is +4 in r²SCAN, r²SCAN+rVV10, HSE06 and DD-PBE0; +5 in PBEsol. r²SCAN's cells give -7.78 and -8.96. Some have doubts on their site or state.", "r²SCAN": -8.37, "r²SCAN+rVV10": -8.79, "PBEsol": -9.77, "HSE06": -8.18, "DD-PBE0": -8.37}, {"member": "Cr", "note": "Its charge is +3. r²SCAN's cells give -5.81 and -6.41. Some have doubts on their site or state.", "r²SCAN": -6.11, "r²SCAN+rVV10": -6.52, "PBEsol": -6.87, "HSE06": -5.92, "DD-PBE0": -5.91}, {"member": "Mn", "note": "Its charge is +2 in r²SCAN, r²SCAN+rVV10, HSE06 and DD-PBE0; +3 in PBEsol. r²SCAN's cells give -5.62 and -5.94. Some have doubts on their site or state.", "r²SCAN": -5.78, "r²SCAN+rVV10": -6.2, "PBEsol": -6.42, "HSE06": -5.55, "DD-PBE0": -5.49}, {"member": "Co", "note": "Its charge is +2 in r²SCAN, r²SCAN+rVV10, HSE06 and DD-PBE0; +3 in PBEsol. r²SCAN's cells give -5.27 and -5.91. Some have doubts on their site or state.", "r²SCAN": -5.59, "r²SCAN+rVV10": -5.99, "PBEsol": -6.86, "HSE06": -5.06, "DD-PBE0": -5.24}, {"member": "Ni", "note": "Its charge is +2. r²SCAN's cells give -4.98 and -5.62. Some have doubts on their site or state.", "r²SCAN": -5.3, "r²SCAN+rVV10": -5.69, "PBEsol": -5.82, "HSE06": -4.82, "DD-PBE0": -4.82}, {"member": "Cu", "note": "Its charge is +1. r²SCAN's cells give -4.48 and -4.30.", "r²SCAN": -4.39, "r²SCAN+rVV10": -4.78, "PBEsol": -4.59, "HSE06": -3.75, "DD-PBE0": -3.82}, {"member": "Zn", "note": "Its charge is +2. r²SCAN's cells give -3.10 and -3.02. Some have doubts on their site or state.", "r²SCAN": -3.06, "r²SCAN+rVV10": -3.44, "PBEsol": -3.14, "HSE06": -2.99, "DD-PBE0": -2.64}, {"member": "Ga", "note": "Its charge is +3. r²SCAN's cells give -4.47 and -4.92.", "r²SCAN": -4.7, "r²SCAN+rVV10": -5.12, "PBEsol": -4.91, "HSE06": -4.83, "DD-PBE0": -4.5}, {"member": "Ge", "note": "Its charge is +4. r²SCAN's cells give -4.74 and -5.83.", "r²SCAN": -5.29, "r²SCAN+rVV10": -5.7, "PBEsol": -5.67, "HSE06": -5.75, "DD-PBE0": -5.25}, {"member": "Rb", "note": "Its charge is +1. r²SCAN's cells give -2.26 and -2.33. Some have doubts on their site or state.", "r²SCAN": -2.29, "r²SCAN+rVV10": -2.77, "PBEsol": -2.61, "HSE06": -2.2, "DD-PBE0": -2.0}, {"member": "Sr", "note": "Its charge is +2. r²SCAN's cells give -6.63 and -6.66.", "r²SCAN": -6.64, "r²SCAN+rVV10": -7.15, "PBEsol": -6.71, "HSE06": -6.48, "DD-PBE0": -6.14}, {"member": "Y", "note": "Its charge is +3. r²SCAN's cells give -10.36 and -10.30.", "r²SCAN": -10.33, "r²SCAN+rVV10": -10.88, "PBEsol": -10.75, "HSE06": -10.51, "DD-PBE0": -10.15}, {"member": "Zr", "r²SCAN": -11.85, "r²SCAN+rVV10": -12.41, "PBEsol": -12.81, "HSE06": -12.43, "DD-PBE0": -12.05}, {"member": "Nb", "note": "Its charge is +5. r²SCAN's cells give -10.15 and -11.76.", "r²SCAN": -10.96, "r²SCAN+rVV10": -11.52, "PBEsol": -12.09, "HSE06": -11.3, "DD-PBE0": -11.18}, {"member": "Mo", "note": "Its charge is +6. r²SCAN's cells give -8.06 and -8.60.", "r²SCAN": -8.33, "r²SCAN+rVV10": -8.87, "PBEsol": -10.02, "HSE06": -8.71, "DD-PBE0": -8.69}, {"member": "Ru", "note": "Its charge is +2. r²SCAN's cells give -6.41 and -7.07. Some have doubts on their site or state.", "r²SCAN": -6.74, "r²SCAN+rVV10": -7.28, "PBEsol": -8.36, "HSE06": -6.45, "DD-PBE0": -6.69}, {"member": "Rh", "note": "Its charge is +3. r²SCAN's cells give -5.46 and -6.16.", "r²SCAN": -5.81, "r²SCAN+rVV10": -6.34, "PBEsol": -7.22, "HSE06": -5.54, "DD-PBE0": -5.68}, {"member": "Pd", "note": "Its charge is +2. r²SCAN's cells give -4.16 and -4.26.", "r²SCAN": -4.21, "r²SCAN+rVV10": -4.75, "PBEsol": -4.73, "HSE06": -3.53, "DD-PBE0": -3.64}, {"member": "Cd", "note": "Its charge is +2. r²SCAN's cells give -2.59 and -2.14. Some have doubts on their site or state.", "r²SCAN": -2.36, "r²SCAN+rVV10": -2.87, "PBEsol": -2.61, "HSE06": -2.35, "DD-PBE0": -1.97}, {"member": "In", "note": "Its charge is +3. r²SCAN's cells give -4.00 and -3.57.", "r²SCAN": -3.79, "r²SCAN+rVV10": -4.32, "PBEsol": -4.04, "HSE06": -3.88, "DD-PBE0": -3.48}, {"member": "Sn", "note": "Its charge is +4. r²SCAN's cells give -3.87 and -4.89.", "r²SCAN": -4.38, "r²SCAN+rVV10": -4.93, "PBEsol": -4.96, "HSE06": -4.82, "DD-PBE0": -4.35}, {"member": "Sb", "note": "Its charge is +3 in r²SCAN, r²SCAN+rVV10, PBEsol and DD-PBE0; +5 in HSE06. r²SCAN's cells give -2.86 and -3.25. Some have doubts on their site or state.", "r²SCAN": -3.05, "r²SCAN+rVV10": -3.64, "PBEsol": -4.06, "HSE06": -3.52, "DD-PBE0": -3.22}, {"member": "Cs", "note": "Its charge is +1. r²SCAN's cells give -1.27 and -1.22.", "r²SCAN": -1.24, "r²SCAN+rVV10": -1.86, "PBEsol": -1.84, "HSE06": -1.21, "DD-PBE0": -0.97}, {"member": "Ba", "note": "Its charge is +2. r²SCAN's cells give -6.24 and -6.34.", "r²SCAN": -6.29, "r²SCAN+rVV10": -6.93, "PBEsol": -6.62, "DD-PBE0": -5.82}, {"member": "La", "note": "Its charge is +3. r²SCAN's cells give -10.04 and -10.21.", "r²SCAN": -10.13, "r²SCAN+rVV10": -10.8, "PBEsol": -10.89, "HSE06": -10.42, "DD-PBE0": -10.06}, {"member": "Hf", "note": "Its charge is +4. r²SCAN's cells give -14.22 and -12.73.", "r²SCAN": -13.48, "r²SCAN+rVV10": -14.04, "PBEsol": -13.77, "HSE06": -13.76, "DD-PBE0": -13.22}, {"member": "Ta", "note": "Its charge is +5. r²SCAN's cells give -13.02 and -13.43.", "r²SCAN": -13.23, "r²SCAN+rVV10": -13.84, "PBEsol": -14.22, "HSE06": -13.63, "DD-PBE0": -13.28}, {"member": "W", "note": "Its charge is +6. r²SCAN's cells give -13.23 and -11.46. Some have doubts on their site or state.", "r²SCAN": -12.34, "r²SCAN+rVV10": -12.96, "PBEsol": -13.38, "HSE06": -12.71, "DD-PBE0": -12.54}, {"member": "Re", "note": "Its charge is +6 in r²SCAN, r²SCAN+rVV10, HSE06 and DD-PBE0; +5 in PBEsol. r²SCAN's cells give -8.75 and -9.55. Some have doubts on their site or state.", "r²SCAN": -9.15, "r²SCAN+rVV10": -9.77, "PBEsol": -10.7, "HSE06": -9.3, "DD-PBE0": -9.24}, {"member": "Os", "note": "Its charge is +2 in r²SCAN, r²SCAN+rVV10 and PBEsol; +4 in HSE06 and DD-PBE0. r²SCAN's cells give -7.68 and -8.66. Some have doubts on their site or state.", "r²SCAN": -8.17, "r²SCAN+rVV10": -8.77, "PBEsol": -9.79, "HSE06": -8.3, "DD-PBE0": -8.16}, {"member": "Ir", "note": "Its charge is +3. r²SCAN's cells give -6.58 and -7.51.", "r²SCAN": -7.04, "r²SCAN+rVV10": -7.65, "PBEsol": -8.53, "HSE06": -7.07, "DD-PBE0": -7.05}, {"member": "Pt", "note": "Its charge is +2. r²SCAN's cells give -5.46 and -5.74.", "r²SCAN": -5.6, "r²SCAN+rVV10": -6.2, "PBEsol": -6.47, "HSE06": -5.2, "DD-PBE0": -5.23}, {"member": "Au", "note": "Its charge is +1. r²SCAN's cells give -3.60 and -2.91.", "r²SCAN": -3.25, "r²SCAN+rVV10": -3.84, "PBEsol": -3.71, "HSE06": -2.79, "DD-PBE0": -2.72}, {"member": "Tl", "r²SCAN": -2.14, "r²SCAN+rVV10": -2.75, "PBEsol": -2.72, "HSE06": -1.99, "DD-PBE0": -1.88}, {"member": "Pb", "note": "Its charge is +2. r²SCAN's cells give -3.59 and -3.68.", "r²SCAN": -3.64, "r²SCAN+rVV10": -4.27, "PBEsol": -4.39, "HSE06": -3.72, "DD-PBE0": -3.57}, {"member": "Bi", "note": "Its charge is +3. r²SCAN's cells give -2.66 and -3.32. Some have doubts on their site or state.", "r²SCAN": -2.99, "r²SCAN+rVV10": -3.65, "PBEsol": -4.3, "HSE06": -3.52, "DD-PBE0": -3.27}]}]}